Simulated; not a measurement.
{"material": "P6₃/mmc BN(0001) on R-3 Y₆WO₁₂(10-11)", "family": "junctions of semiconductors and insulators", "design": {"substrate": "Y6WO12", "film": "BN", "fit": 1}, "method": "One abrupt interface between two stoichiometric slabs in vacuum, at 0 K, with the film strained to the substrate. Indices are on the axes of each space group's standard setting. Each crystal was relaxed beforehand in r²SCAN+rVV10 in VASP. The learned potential PET-MAD ranked its faces and endings, and with D3 chose the arrangement, and but for magnetic metals and some other magnets set the film's thinning and inner displacements and each slab's far face, which DFT holds as they are. r²SCAN+rVV10 in our DFT code (PAW, 480 eV, dipole correction) relaxed up to 6 Å on each side of the interface, and the same atoms of each slab alone, for up to three pairs of endings. The values are those of the pair with the highest work of separation less the cost of its two cuts, which is the potential's less what the bare slabs gain in DFT. Band edges are those of the unstrained bulk crystals in HSE06, plus any spin–orbit shift from r²SCAN in VASP, lined up by the atoms' potentials in each slab's middle, and followed to the interface along any field there.", "check_against_measurements": {"summary": "The valence offsets were compared with published measurements on 103 pairs, whatever face was measured, and the conduction offsets on 40, many of them derived from measured gaps. They were 0.91 and 0.93 eV off (root mean square). Half of the valence offsets were within 0.38 eV, but 19 missed by over 1 eV, and the worst by 3.9 eV. Sorted afterwards, those with a face that is said to be made neutral by a partly filled plane, or with a warning of a field, did no better than predicting no change, and those with a gap of over 6 eV were about 1.2 eV off. The work and the dipole are unchecked. About a fifth of the library was added after this comparison: most of its magnets, ordered alloys and semimetals, every crystal of over 24 atoms, and those with Pr, Nd or a noble gas.", "properties": {"valence offset": {"bar": "missed, with a mean error in a change of 0.92 eV, against a bar of 0.35 and 1.76 for predicting no change", "least_change_taken_as_resolved": "0.95 eV"}, "conduction offset": {"bar": "missed, with a mean error in a change of 0.70 eV, against a bar of 0.35 and 1.42 for predicting no change", "least_change_taken_as_resolved": "0.95 eV"}}}, "warnings": ["Nothing tests how far the two crystals would react in time, or whether this interface could be grown. Other faces, endings or oxygen contents can give very different values."], "substrate": {"formula": "Y6WO12", "space_group": "R-3", "lattice_lengths_A": [9.737, 9.737, 9.293], "face": "(10-11)", "cells_in_the_ending": 1, "outer_planes_before_relaxing": "YO₂, YO at 0.8 Å, YO at 1.7 Å, O₂ at 2.4 Å", "on_the_relaxed_bare_face": "each element's outermost atom lies at a depth of 0.0 Å for O, 0.3 Å for Y and 2.6 Å for W", "hse06_gap_eV": 4.42, "r2scan_rvv10_gap_without_spin_orbit_coupling_eV": 3.46, "spin_orbit_coupling_included": true, "bare_ionisation_energy_eV": 7.17, "bare_electron_affinity_eV": 2.76}, "film": {"formula": "BN", "space_group": "P6_3/mmc", "lattice_lengths_A": [2.502, 2.502, 6.471], "face": "(0001)", "cells_in_the_ending": 1, "outer_planes_before_relaxing": "BN, BN at 3.2 Å", "on_the_relaxed_bare_face": "each element's outermost atom lies at a depth of 0.0 Å for N and 0.0 Å for B", "note": "The lattice lengths are the unstrained crystal's, and the bare levels the strained film's.", "hse06_gap_eV": 5.52, "r2scan_rvv10_gap_without_spin_orbit_coupling_eV": 4.72, "spin_orbit_coupling_included": false, "bare_ionisation_energy_eV": 6.22, "bare_electron_affinity_eV": 0.7}, "fit": "8 cells of BN(0001) on 1 of Y₆WO₁₂(10-11), with [5-1-40] along [1-10-1], in 40.7 Å² and 153 atoms; the film is strained by −2.7% and −3.5% in the plane and −1.7% along its normal", "values": {"valence_offset_eV": 1.8, "conduction_offset_eV": 2.9, "work_of_separation_J_per_m2": 0.76, "shortest_distance_across_A": 1.52, "interface_dipole_eV": 0.85, "alignment": "staggered (type II), with the lower conduction edge in Y₆WO₁₂ and the higher valence edge in BN"}, "standard_errors": {"work_of_separation_J_per_m2": 0.07, "valence_offset_eV": 0.61, "conduction_offset_eV": 0.61, "interface_dipole_eV": 0.34, "shortest_distance_across_A": 0.02}, "definitions": {"valence_offset_eV": "The film's valence edge less the substrate's.", "conduction_offset_eV": "The film's conduction edge less the substrate's.", "work_of_separation_J_per_m2": "The energy to part the interface into two relaxed slabs, with the film still strained.", "shortest_distance_across_A": "The shortest distance between an atom of the substrate and one of the film.", "interface_dipole_eV": "How far joining raises the film's levels against the substrate's, from where a common vacuum level puts them.", "standard_errors": "Rough allowances for tied endings, a field in a slab, charge in r²SCAN's bands or a semimetal's gap on the k-mesh. They aren't statistical, and leave out the method's own error."}, "search": ["the learned potential PET-MAD, with D3's dispersion, relaxed 48 placings of 3 pairs of endings, and has a work of separation of 0.82 J/m² for this one", "Y₆WO₁₂ ends, before relaxing and in one cell of its face, in YO₂, YO at 0.8 Å, YO at 1.7 Å, O₂ at 2.4 Å", "BN ends, before relaxing and in one cell of its face, in BN, BN at 3.2 Å"], "other_endings": ["in the same DFT with Y₆WO₁₂ ending in YO, YO₂ at 0.7 Å, YO₂ at 1.8 Å, YO at 2.5 Å, which ranks 0.01 J/m² behind: valence offset +0.59 eV, conduction offset +1.69 eV, dipole +1.52 eV and work of separation 0.91 J/m², with a bare ionisation energy of 5.28 eV for Y₆WO₁₂ and B–O nearest across (its joined cell's furthest atom, of B, moved 0.99 Å)", "in the same DFT with Y₆WO₁₂ ending in YO, O₂ at 0.8 Å, WO at 1.2 Å, O at 1.6 Å, which ranks 0.20 J/m² behind: valence offset +2.35 eV, conduction offset +3.45 eV, dipole +1.25 eV and work of separation 0.72 J/m², with a bare ionisation energy of 7.32 eV for Y₆WO₁₂ and B–O nearest across (its joined cell's furthest atom, of B, moved 0.97 Å)", "another pair of endings ties with the first, in this ranking or in the potential's alone, so its values could have come first"], "bonding": "shortest distance across 1.52 Å (B–O, the film's atom first); contacts within 1.17 times their covalent radii and 0.7 Å of both atoms' shortest: B–O 2.5 per nm² at 1.52 Å, N–Y 7.4 per nm² at 2.51–2.89 Å, B–Y 2.5 per nm² at 2.73 Å", "structure": {"cell_A": [[6.418, 0.0, 0.0], [-0.967, 6.345, 0.0], [0.0, 0.0, 50.4]], "symbols": "O O Y Y O O Y O O W O O Y O O Y Y O O O O Y Y O O Y O O W O O Y O O Y Y O O O O Y Y O O Y O O W O O Y O O Y Y O O B N B N B N B N B N B N B N B N B N B N B N B N B N B N B N B N B N B N B N B N B N B N B N B N B N B N B N B N B N B N B N B N B N B N B N B N B N B N B N B N B N B N B N B N B N B N B N B N", "substrate_atoms": 57, "positions_from_the_learned_potential_A": [[4.35, 0.91, 7.09], [0.57, 2.7, 7.21], [2.61, 1.9, 7.48], [0.8, 4.57, 8.13], [3.01, 4.14, 7.96], [1.37, 0.31, 8.4], [5.76, 1.41, 8.55], [5.44, 3.82, 9.32], [3.28, 2.22, 9.64], [3.62, 4.14, 9.75], [3.79, 6.0, 9.92], [1.66, 4.47, 10.19], [2.2, 0.44, 10.63], [0.28, 1.54, 10.72], [4.1, 3.99, 11.6], [0.05, 3.51, 11.66], [5.48, 0.18, 12.13], [0.1, 5.68, 12.26], [3.37, 0.83, 12.4], [5.6, 2.14, 13.25], [1.49, 3.64, 13.4], [3.49, 2.79, 13.52], [1.55, 5.78, 13.99], [3.92, 5.35, 14.1], [2.24, 1.42, 14.85], [0.32, 2.59, 15.06], [-0.08, 4.93, 15.49], [4.27, 3.31, 15.75], [4.48, 5.22, 15.95], [5.67, 0.79, 16.15], [2.63, 5.51, 16.41], [3.2, 1.5, 16.84], [1.28, 2.68, 17.05], [5.05, 5.09, 17.8], [1.01, 4.66, 17.91], [0.03, 1.3, 18.38], [2.03, 0.46, 18.5], [4.34, 1.95, 18.65], [0.14, 3.27, 19.5], [2.46, 4.76, 19.67], [4.46, 3.9, 19.74], [3.45, 0.57, 20.23], [5.86, 0.12, 20.32], [3.23, 2.54, 21.18], [1.3, 3.67, 21.27], [0.89, 6.0, 21.74], [5.2, 4.43, 21.99], [5.37, 6.3, 22.16], [0.13, 1.91, 22.31], [4.51, 0.22, 22.61], [4.2, 2.66, 23.22], [2.15, 3.77, 23.44], [-0.42, 6.31, 23.95], [1.78, 5.84, 23.89], [0.97, 2.18, 24.41], [3.0, 1.46, 24.56], [5.52, 3.18, 24.92], [3.49, 6.33, 43.31], [3.08, 0.25, 43.3], [3.1, 0.25, 40.04], [3.51, 6.33, 40.04], [3.49, 6.33, 36.78], [3.08, 0.25, 36.78], [3.08, 0.25, 33.6], [3.49, 6.33, 33.6], [4.47, 0.04, 30.39], [3.09, 0.3, 30.43], [3.09, 0.28, 27.14], [4.48, 0.0, 27.24], [0.32, 0.77, 43.31], [5.37, 1.04, 43.3], [5.38, 1.05, 40.04], [0.34, 0.78, 40.04], [0.33, 0.78, 36.78], [5.37, 1.04, 36.78], [5.37, 1.04, 33.6], [0.33, 0.78, 33.6], [0.34, 0.83, 30.36], [5.38, 1.09, 30.39], [5.38, 1.08, 27.15], [0.35, 0.81, 26.97], [2.61, 1.57, 43.31], [1.23, 1.83, 43.3], [1.25, 1.84, 40.04], [2.63, 1.57, 40.04], [2.61, 1.57, 36.78], [1.24, 1.84, 36.78], [1.24, 1.84, 33.6], [2.61, 1.57, 33.6], [2.62, 1.62, 30.41], [1.25, 1.89, 30.38], [1.26, 1.88, 27.15], [2.61, 1.58, 27.47], [4.9, 2.36, 43.31], [3.52, 2.63, 43.3], [3.54, 2.63, 40.04], [4.91, 2.37, 40.04], [4.9, 2.36, 36.78], [3.52, 2.63, 36.78], [3.52, 2.63, 33.6], [4.9, 2.36, 33.6], [4.91, 2.42, 30.38], [3.53, 2.68, 30.42], [3.55, 2.64, 27.3], [4.92, 2.4, 27.19], [0.76, 3.15, 43.31], [5.81, 3.42, 43.3], [5.82, 3.43, 40.04], [0.78, 3.16, 40.04], [0.77, 3.16, 36.78], [5.81, 3.42, 36.78], [5.81, 3.42, 33.6], [0.77, 3.16, 33.6], [0.78, 3.21, 30.35], [5.82, 3.47, 30.35], [5.73, 3.39, 26.39], [0.81, 3.15, 26.72], [3.05, 3.95, 43.31], [1.67, 4.21, 43.3], [1.69, 4.22, 40.04], [3.07, 3.95, 40.04], [3.05, 3.95, 36.78], [1.68, 4.22, 36.78], [1.68, 4.22, 33.6], [3.05, 3.95, 33.6], [3.06, 4.0, 30.37], [1.69, 4.27, 30.34], [1.71, 4.23, 26.86], [3.06, 3.97, 27.15], [5.34, 4.74, 43.31], [3.96, 5.01, 43.3], [3.98, 5.01, 40.04], [5.35, 4.75, 40.04], [5.34, 4.74, 36.78], [3.96, 5.01, 36.78], [3.96, 5.01, 33.6], [5.34, 4.74, 33.6], [5.35, 4.79, 30.33], [3.97, 5.06, 30.36], [4.0, 5.03, 27.07], [5.35, 4.77, 26.79], [1.2, 5.53, 43.31], [-0.17, 5.8, 43.3], [-0.15, 5.81, 40.04], [1.22, 5.54, 40.04], [1.21, 5.54, 36.78], [-0.17, 5.8, 36.78], [-0.17, 5.8, 33.6], [1.21, 5.54, 33.6], [1.22, 5.59, 30.36], [-0.16, 5.85, 30.32], [-0.16, 5.82, 26.78], [1.26, 5.59, 26.64]], "relaxed_positions_A": [[4.35, 0.91, 7.09], [0.57, 2.7, 7.21], [2.61, 1.9, 7.48], [0.8, 4.57, 8.13], [3.01, 4.14, 7.96], [1.37, 0.31, 8.4], [5.76, 1.41, 8.55], [5.44, 3.82, 9.32], [3.28, 2.22, 9.64], [3.62, 4.14, 9.75], [3.79, 6.0, 9.92], [1.66, 4.47, 10.19], [2.2, 0.44, 10.63], [0.28, 1.54, 10.72], [4.1, 3.99, 11.6], [0.05, 3.51, 11.66], [5.48, 0.18, 12.13], [0.1, 5.68, 12.26], [3.37, 0.83, 12.4], [5.6, 2.14, 13.25], [1.49, 3.64, 13.4], [3.49, 2.79, 13.52], [1.55, 5.78, 13.99], [3.92, 5.35, 14.1], [2.24, 1.42, 14.85], [0.32, 2.59, 15.06], [-0.08, 4.93, 15.49], [4.27, 3.31, 15.75], [4.48, 5.22, 15.95], [5.67, 0.79, 16.15], [2.63, 5.51, 16.41], [3.2, 1.5, 16.84], [1.28, 2.68, 17.05], [5.05, 5.09, 17.8], [1.01, 4.66, 17.91], [0.03, 1.3, 18.38], [2.03, 0.46, 18.5], [4.34, 1.95, 18.65], [0.14, 3.27, 19.5], [2.46, 4.75, 19.64], [4.46, 3.9, 19.77], [3.47, 0.56, 20.24], [5.86, 0.12, 20.3], [3.23, 2.54, 21.17], [1.29, 3.68, 21.29], [0.91, 5.99, 21.74], [5.23, 4.42, 21.96], [5.38, 6.3, 22.16], [0.15, 1.9, 22.29], [4.53, 0.18, 22.6], [4.2, 2.67, 23.22], [2.16, 3.76, 23.43], [-0.41, 6.3, 23.95], [1.79, 5.82, 23.95], [0.97, 2.18, 24.44], [3.01, 1.45, 24.54], [5.54, 3.23, 24.86], [3.49, 6.38, 43.35], [3.08, 0.3, 43.35], [3.1, 0.3, 40.08], [3.5, 6.38, 40.08], [3.49, 6.38, 36.82], [3.08, 0.3, 36.82], [3.08, 0.3, 33.64], [3.49, 6.38, 33.64], [4.47, 0.04, 30.38], [3.09, 0.31, 30.42], [3.05, 0.34, 27.16], [4.43, 0.06, 27.22], [0.32, 0.82, 43.35], [5.36, 1.09, 43.35], [5.38, 1.1, 40.08], [0.34, 0.83, 40.08], [0.32, 0.83, 36.82], [5.37, 1.09, 36.82], [5.37, 1.09, 33.64], [0.32, 0.83, 33.64], [0.33, 0.84, 30.36], [5.38, 1.1, 30.39], [5.33, 1.15, 27.12], [0.31, 0.87, 26.93], [2.61, 1.62, 43.35], [1.23, 1.88, 43.35], [1.25, 1.89, 40.08], [2.63, 1.62, 40.08], [2.61, 1.62, 36.82], [1.24, 1.89, 36.82], [1.24, 1.89, 33.64], [2.61, 1.62, 33.64], [2.62, 1.63, 30.43], [1.24, 1.9, 30.41], [1.21, 1.94, 27.16], [2.56, 1.64, 27.46], [4.89, 2.41, 43.35], [3.52, 2.68, 43.35], [3.54, 2.68, 40.08], [4.91, 2.42, 40.08], [4.9, 2.41, 36.82], [3.52, 2.68, 36.82], [3.52, 2.68, 33.64], [4.9, 2.41, 33.64], [4.9, 2.42, 30.4], [3.53, 2.69, 30.44], [3.51, 2.7, 27.27], [4.87, 2.46, 27.12], [0.76, 3.2, 43.35], [5.8, 3.47, 43.35], [5.82, 3.48, 40.08], [0.78, 3.21, 40.08], [0.76, 3.21, 36.82], [5.81, 3.47, 36.82], [5.81, 3.47, 33.64], [0.76, 3.21, 33.64], [0.77, 3.22, 30.36], [5.82, 3.48, 30.35], [5.7, 3.45, 26.36], [0.76, 3.21, 26.72], [3.05, 4.0, 43.35], [1.67, 4.26, 43.35], [1.69, 4.27, 40.08], [3.07, 4.0, 40.08], [3.05, 4.0, 36.82], [1.68, 4.27, 36.82], [1.67, 4.27, 33.64], [3.05, 4.0, 33.64], [3.06, 4.01, 30.37], [1.68, 4.28, 30.33], [1.66, 4.29, 26.87], [3.02, 4.03, 27.12], [5.33, 4.79, 43.35], [3.96, 5.06, 43.35], [3.98, 5.06, 40.08], [5.35, 4.8, 40.08], [5.34, 4.79, 36.82], [3.96, 5.06, 36.82], [3.96, 5.06, 33.64], [5.34, 4.79, 33.64], [5.35, 4.8, 30.31], [3.97, 5.07, 30.33], [3.96, 5.09, 27.04], [5.3, 4.83, 26.73], [1.2, 5.58, 43.35], [-0.17, 5.85, 43.35], [-0.16, 5.86, 40.08], [1.22, 5.59, 40.08], [1.2, 5.59, 36.82], [-0.17, 5.85, 36.82], [-0.17, 5.85, 33.64], [1.2, 5.59, 33.64], [1.21, 5.6, 30.34], [-0.16, 5.86, 30.28], [-0.21, 5.87, 26.77], [1.21, 5.65, 26.65]], "largest_force_eV_per_A": 0.062}, "notes_on_the_results": {"warnings": ["In the slab of BN, the elements' potentials have shifted from the bulk's by amounts that differ by 0.30 eV, and their mean places its edges."]}, "run_times": ["structure search with the learned potential PET-MAD and D3 (153 atoms): 509 s on 16 vCPUs (Intel Xeon).", "r²SCAN+rVV10 potentials and edges of a bulk crystal in our DFT code, 2 runs (4 to 19 atoms): 3 to 6 s each on 16 vCPUs (AMD EPYC, Intel Xeon).", "HSE06 band edges of a bulk crystal in our DFT code (19 atoms): 8 s on 60 vCPUs (AMD EPYC).", "HSE06 band edges of a bulk crystal in our DFT code (4 atoms): 4 s on 16 vCPUs (AMD EPYC).", "r²SCAN+rVV10 relaxation of a slab in our DFT code, 7 runs (57 to 153 atoms): 71 to 830 s each on 16 vCPUs (AMD EPYC).", "r²SCAN+rVV10 single point of a slab in our DFT code, 7 runs (57 to 153 atoms): 34 to 201 s each on 16 vCPUs (AMD EPYC, Intel Xeon)."]}